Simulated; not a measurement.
{"title": "Ordered monolayers of R–SO₃H (R = octyl) on bare W(110)", "method": "Plane-wave PAW DFT in VASP 6.6.1, at 0 K with no vibrations. rev-vdW-DF2 relaxed the structures, and r²SCAN+rVV10, optB88-vdW and BEEF-vdW are single points on those. The three vdW-DFs use VASP's recommended PAW datasets at 500 eV, and r²SCAN+rVV10 harder ones at 600 eV. The single points have real-space projectors, a dipole correction and on a metal a finer mesh of k-points than the relaxations. Smearing is Gaussian, of 0.15 eV on a metal and otherwise 0.03, and energies are extrapolated to none. At each density, rigid molecules with extended chains were packed from random starts, the learned potential PET-MAD-S with D3 relaxed and varied the best of those, and DFT relaxed the lowest few. The free molecule is the lowest of up to four conformers, with its chain extended.", "known_errors": "This kind of calculation missed our marks against measured monolayers, each of which was compared at its measured density, or else at the one with the lowest energy per molecule. For 33 layers the change of work function was off by 0.5 to 0.6 eV (69 to 87%, by the functional), mostly too negative, which is about as poor as guessing one value. Only 8 of those were measured from a clean face, and there rev-vdW-DF2 was off by 0.4 eV (56%). The tilts of 22 were off by 23° (109%), mostly too large. The thicknesses of 13 were off by 18%, and the densities of 18 by 19%, both mostly too small. The energies are unchecked. A second, harder search of 55 random layers found a packing over 0.1 eV lower for 3 of them, by up to 0.3 eV (16%). It moved their changes of work function, which depend strongly on the packing, by about 0.14 eV (12%) on average, and by up to 1.6 eV. Finer k-points moved 16 layers' energies by at most 0.02 eV (0.3% on average). The layer is a perfect crystal with at most three molecules in its cell, on a flat face. So small a cell can space the heads unevenly, which overstates a layer's crowding. A real layer has disordered chains, domains and pinholes, and may rebuild the face, as thiolates do on Cu, Ag and Au by binding adatoms. The search started from the stated form of the head, with acidic protons free to move, so another form may be lower. No barrier to forming the layer, or to its falling apart, was calculated. The energies leave out the entropy that a gas loses on binding, and any solvent, so they don't by themselves say which density forms. ", "face": {"name": "bare W(110)", "made": "The slab was cut from the bulk crystal, with 4 atomic layers. The lowest 2 are held at the bulk's places. It keeps the lattice constants of r²SCAN+rVV10, and was relaxed again in each layer's own cell."}, "molecule": {"formula": "C₈H₁₈O₃S", "smiles": "OS(=O)(=O)CCCCCCCC", "R": "octyl"}, "equation": "R–SO₃H → RSO₃* + ½ H₂", "notation": "* marks what is on the face, and a negative energy is downhill from the clean face and the gas. A tilt is from the face's normal, and the thickness runs from the clean face's highest atom to each molecule's highest, both other than H, and is averaged over the cell's molecules. The change of work function is that of the vacuum level over the face, against that under the slab.", "layers": [{"molecules_per_nm²": 4.72, "area_per_molecule_Å²": 21.2, "molecules_in_the_cell": 1, "k_points": "9×10", "energy_of_the_equation_per_molecule_eV": {"rev-vdW-DF2": -3.1, "r²SCAN+rVV10": -3.36, "optB88-vdW": -3.46, "BEEF-vdW": -2.55}, "energy_per_area_in_rev-vdW-DF2_eV_per_nm²": -14.6, "change_of_work_function_eV": {"rev-vdW-DF2": -3.48, "r²SCAN+rVV10": -3.6, "optB88-vdW": -3.42, "BEEF-vdW": -3.35}, "work_function_of_the_clean_slab_eV": {"rev-vdW-DF2": 5.09, "r²SCAN+rVV10": 5.02, "optB88-vdW": 5.07, "BEEF-vdW": 5.07}, "tilt_of_each_tail_degrees": [35], "thickness_Å": 11.5, "gauche_bonds_within_the_cell's_tails": 0, "each_molecule's_bonds_to_the_face_Å": ["O–W 2.23, O–W 2.24, O–W 2.25"], "packings_relaxed_with_the_potential": 74, "DFT's_other_packings_above_it_eV_per_molecule": [0.01, 0.1]}, {"molecules_per_nm²": 4.04, "area_per_molecule_Å²": 24.7, "molecules_in_the_cell": 2, "k_points": "5×8", "energy_of_the_equation_per_molecule_eV": {"rev-vdW-DF2": -3.02, "r²SCAN+rVV10": -3.26, "optB88-vdW": -3.36, "BEEF-vdW": -2.58}, "energy_per_area_in_rev-vdW-DF2_eV_per_nm²": -12.2, "change_of_work_function_eV": {"rev-vdW-DF2": -3.29, "r²SCAN+rVV10": -3.44, "optB88-vdW": -3.24, "BEEF-vdW": -3.17}, "work_function_of_the_clean_slab_eV": {"rev-vdW-DF2": 5.07, "r²SCAN+rVV10": 5.02, "optB88-vdW": 5.07, "BEEF-vdW": 5.07}, "tilt_of_each_tail_degrees": [48, 38], "thickness_Å": 10.6, "gauche_bonds_within_the_cell's_tails": 0, "each_molecule's_bonds_to_the_face_Å": ["O–W 2.21, O–W 2.28, O–W 2.29", "O–W 2.22, O–W 2.26, O–W 2.27"], "packings_relaxed_with_the_potential": 78, "DFT's_other_packings_above_it_eV_per_molecule": [0.06, 0.14]}, {"molecules_per_nm²": 3.54, "area_per_molecule_Å²": 28.3, "molecules_in_the_cell": 1, "k_points": "8×8", "energy_of_the_equation_per_molecule_eV": {"rev-vdW-DF2": -2.94, "r²SCAN+rVV10": -3.15, "optB88-vdW": -3.27, "BEEF-vdW": -2.56}, "energy_per_area_in_rev-vdW-DF2_eV_per_nm²": -10.4, "change_of_work_function_eV": {"rev-vdW-DF2": -3.11, "r²SCAN+rVV10": -3.26, "optB88-vdW": -3.07, "BEEF-vdW": -2.99}, "work_function_of_the_clean_slab_eV": {"rev-vdW-DF2": 5.11, "r²SCAN+rVV10": 5.02, "optB88-vdW": 5.06, "BEEF-vdW": 5.06}, "tilt_of_each_tail_degrees": [50], "thickness_Å": 9.8, "gauche_bonds_within_the_cell's_tails": 0, "each_molecule's_bonds_to_the_face_Å": ["O–W 2.22, O–W 2.23, O–W 2.33"], "packings_relaxed_with_the_potential": 78, "DFT's_other_packings_above_it_eV_per_molecule": [0.05, 0.08]}], "between_the_densities": {"molecules_per_nm²_with_the_lowest_energy_per_molecule": {"rev-vdW-DF2": 4.72, "r²SCAN+rVV10": 4.72, "optB88-vdW": 4.72, "BEEF-vdW": 4.04}, "one_density_is_within_0.05_eV_of_the_lowest_in_every_method": true, "energy_of_each_added_molecule_eV": {"from 3.54 to 4.04 per nm²": {"rev-vdW-DF2": -3.6, "r²SCAN+rVV10": -4.0, "optB88-vdW": -4.0, "BEEF-vdW": -2.7}, "from 4.04 to 4.72 per nm²": {"rev-vdW-DF2": -3.6, "r²SCAN+rVV10": -4.0, "optB88-vdW": -4.0, "BEEF-vdW": -2.4}}, "note": "An added molecule's energy is a small difference between two layers, which magnifies their errors several times."}, "structure_of_one_layer": {"molecules_per_nm²": 4.72, "cell_Å": [[0.913, 5.162, 0.0], [-3.65, 2.581, 0.0], [0.0, 0.0, 36.0]], "atoms_Å": ["W -2.74 3.87 1.00 held", "W -1.83 5.16 3.24 held", "W -1.83 1.29 5.48", "W -0.92 2.59 7.67", "W 0.00 3.87 1.00 held", "W 0.00 0.00 3.24 held", "W -2.74 3.87 5.49", "W -1.83 5.15 7.70", "W -1.83 1.29 1.00 held", "W -0.91 2.58 3.24 held", "W 0.00 3.87 5.48", "W -3.64 2.59 7.70", "O -0.83 2.52 9.89", "S 0.33 1.70 10.29", "O 0.15 0.26 9.92", "O 1.62 2.34 9.93", "C 0.29 1.70 12.08", "C 0.43 3.10 12.67", "C 0.09 3.09 14.16", "C 0.18 4.47 14.82", "C -0.21 4.44 16.30", "C -0.14 5.81 16.98", "C -0.56 5.78 18.45", "C -0.47 7.15 19.12", "H -0.68 1.24 12.33", "H 1.10 1.01 12.40", "H -0.24 3.79 12.12", "H 1.45 3.48 12.49", "H 0.76 2.39 14.69", "H -0.93 2.69 14.30", "H -0.48 5.18 14.28", "H 1.21 4.87 14.71", "H 0.43 3.73 16.84", "H -1.24 4.05 16.39", "H 0.89 6.20 16.90", "H -0.77 6.53 16.43", "H -1.60 5.40 18.52", "H 0.06 5.05 19.00", "H -0.79 7.11 20.17", "H 0.57 7.53 19.11", "H -1.09 7.90 18.60"]}, "run_times": ["rev-vdW-DF2 relaxation of a molecule in VASP, with the learned potential PET-MAD-S choosing the steps, 2 runs (30 atoms): 287 to 395 s each on 32 vCPUs (AMD EPYC).", "single points of a molecule in VASP, in rev-vdW-DF2, optB88-vdW, BEEF-vdW (30 atoms): 355 s on 32 vCPUs (AMD EPYC).", "single points of a molecule in VASP, in r²SCAN+rVV10 (30 atoms): 346 s on 32 vCPUs (AMD EPYC).", "rev-vdW-DF2 relaxation of a molecule in VASP, with the learned potential PET-MAD-S choosing the steps (2 atoms): 160 s on 8 vCPUs (AMD EPYC).", "single points of a molecule in VASP, in rev-vdW-DF2, optB88-vdW, BEEF-vdW (2 atoms): 206 s on 8 vCPUs (AMD EPYC).", "single points of a molecule in VASP, in r²SCAN+rVV10 (2 atoms): 183 s on 8 vCPUs (AMD EPYC).", "search over packings with the learned potential PET-MAD-S and D3, 2 runs (41 to 45 atoms): 234 to 256 s each on 16 vCPUs (AMD EPYC).", "rev-vdW-DF2 relaxation in VASP, with the learned potential PET-MAD-S choosing the steps, 15 runs (12 to 45 atoms): 517 to 5,103 s each on 16 vCPUs (AMD EPYC, Intel Xeon).", "single points in VASP, in rev-vdW-DF2, optB88-vdW, BEEF-vdW, 9 runs (12 to 45 atoms): 1,329 to 3,674 s each on 16 vCPUs (AMD EPYC, Intel Xeon).", "single points in VASP, in r²SCAN+rVV10, 6 runs (12 to 86 atoms): 3,138 to 10,783 s each on 32 vCPUs (AMD EPYC).", "single points in VASP, in rev-vdW-DF2, with spin, 2 runs (41 to 45 atoms): 693 to 1,243 s each on 16 vCPUs (AMD EPYC).", "search over packings with the learned potential PET-MAD-S and D3 (86 atoms): 513 s on 32 vCPUs (AMD EPYC).", "rev-vdW-DF2 relaxation in VASP, with the learned potential PET-MAD-S choosing the steps, 3 runs (86 atoms): 1,257 to 2,669 s each on 32 vCPUs (AMD EPYC).", "single points in VASP, in rev-vdW-DF2, optB88-vdW, BEEF-vdW, 3 runs (86 atoms): 3,469 to 3,702 s each on 32 vCPUs (AMD EPYC).", "single points in VASP, in rev-vdW-DF2, with spin (86 atoms): 1,601 s on 32 vCPUs (Intel Xeon)."]}